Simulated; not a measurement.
{"property": "local vibrational modes of a defect", "host": "Hf₀.₅Zr₀.₅O₂ in hafnia's polar orthorhombic form, with Hf and Zr in alternate (001) planes", "formula": "HfZrO4", "defect": "Ga on a site of Hf paired with an interstitial H", "symbol": "Ga_Hf–H_i", "charge": "-2", "space_group_of_the_host": "Pc", "series": ["Local modes of an interstitial H paired with another defect, in Hf₀.₅Zr₀.₅O₂ in hafnia's polar orthorhombic form, with Hf and Zr in alternate (001) planes", "Local modes of Ga_Hf–H_i in Hf₀.₅Zr₀.₅O₂ in hafnia's polar orthorhombic form, with Hf and Zr in alternate (001) planes, by charge", "Local modes of Ga_Hf–H_i(-2) across hosts"], "method": "Every value is calculated by DFT, and not measured, in the plane-wave PAW program VASP 6.6.1, and is in the meta-GGA r²SCAN unless it's under another method's name. The cell has 96 sites, on the lattice of r²SCAN in our DFT code, with one mean-value k-point, a cutoff of 500 eV and the PAW files Ga_d_GW, H_GW, Hf_sv_GW, O_GW_new and Zr_sv_GW. Its charge has a uniform background, and its forces no correction for that. Each run began with a rough one in PBEsol, from neutral atoms, whose mismatch in charge can set off a BRMIX warning there. The form and spin that it starts from were the lowest at this charge in HSE06, in a search of many sites, shapes and spins in our DFT code, on an earlier build, in which this charge is stable for some Fermi levels. That leaves out states whose carrier spreads into the host's bands. Such a search misses a lower form in about 4% of cases. r²SCAN relaxed that start, and moved the light atom (H#1) by ±0.02 Å along three axes. The other force constants began as the perfect supercell's in r²SCAN, with guessed springs for new bonds. Those that a local mode needs were then calculated, by further moves along it, until at least 95% of it lay along calculated moves. That analysis is by our own code. To compare methods, the screened hybrid HSE06 and the GGAs PBEsol and RPBE were each set to relax the defect in that cell, and to move it there along the highest of those modes, up to three (only the highest of a degenerate set), allowing for a small change in their shape. All keep that one lattice. Each method's own would change its values. There is no dispersion term, spin–orbit coupling, temperature or zero-point expansion of the lattice.", "lab_check": "For modes of H, r²SCAN passed a check against 43 measured lines, mostly stretches, in Si, Ge, III–V and II–VI compounds and oxides. Taking the anharmonic fundamental where one is given, it was 3.3% off on average and 12% at worst, and its changes between defects in one host were 15% off, with the right sign in all 61 that were over 3%. Ten of those stretches have only a harmonic value, which was 5% too high on average. With the same anharmonic shifts, HSE06 was about 4% off (mostly too high), PBEsol 6% (mostly too low) and RPBE 3%. Over both H and heavier atoms, 45 isotope shifts were 4.6% off. Most of the measured lines were read in abstracts, reviews and tables, and no mode in a gap of the host's bands was among them.", "known_error": "In 95 defects in oxides, nitrides and other crystals with wide gaps, a cell of about twice this size changed local modes by 0.5% on average and 2.6% at most, but for one that relaxed otherwise. A 2×2×2 k-mesh changed those of about 120 defects by 0.2% on average and 3% at most. Harder PAW files at 950 eV changed 115 defects' modes by 0.5% on average and 7% at most. Moving every atom changed three defects' by at most 0.2%. A mode near a band's edge can count as local in one cell and not in another, and one can be missed if it's weakly localised, above all in a gap, or if it lies mostly on a displaced neighbour. Under 1,000 cm⁻¹ HSE06's values, which come from its forces, are now and then rough. ", "definitions": "A local mode here lies outside the perfect crystal's phonon bands (over 1% above their top, or in a gap and 2.5% clear of them), and has at least 30% of its kinetic energy on the light atoms and their neighbours. The defect's other atoms may have modes of their own, which are given apart, and only where they were calculated and lie over 2% above the bands. The point group is that of the atoms within about 3 Å of the defect, to 0.05 Å. Modes that it makes degenerate are given as one, at their mean, since the cell's shape and its k-points can split them, and can lower the point group too. Wavenumbers are harmonic unless they're called anharmonic, and are for each element's commonest isotope. Whether a mode shows in infrared absorption or Raman scattering isn't calculated. A light atom's force constants and own wavenumbers are with every other atom held, along its three principal axes, and aren't lines of a spectrum. Its quartiles are those of the wavenumbers among which its kinetic energy along that axis is shared once all atoms move. Inside the host's bands these are rough, since they rest mostly on the perfect crystal's force constants, and are no sharp lines. A small v is a vacancy.", "notes": ["In the search r²SCAN preferred a somewhat different structure, so in r²SCAN this one may be metastable."], "structure_in_r²SCAN": {"shape": "One Ga lies on a 7-fold site of Hf, with 6 O at 1.98 to 2.23 Å. One H lies between the sites, with 1 Zr at 1.96 Å, 1 Hf at 1.98 Å and 4 O at 2.13 to 2.30 Å. Those two atoms are 2.60 Å apart. Of the host's other atoms, these have drawn together: Zr–O from 3.23 to 2.57 Å.", "point_group": "C1", "atoms_Å": {"H#1": "0.000 0.000 0.000", "Zr#2": "0.198 -0.139 1.941", "Hf#3": "-1.925 -0.041 -0.441", "O#4": "-0.954 -1.716 0.821", "O#5": "-0.527 1.342 -1.567", "O#6": "1.832 -1.168 0.754", "O#7": "-1.627 0.833 1.403", "O#8": "1.056 1.624 1.336", "Hf#9": "0.521 -2.401 -0.518", "Ga#10": "0.620 2.491 -0.432"}, "largest_force_left_eV/Å": 0.007}, "electrons_in_r²SCAN": {"net_spin_μB": 0, "least_gap_within_one_spin_at_the_k_point_eV": 3.82, "energies_of_other_net_spins_above_it_unrelaxed_eV": {"2 μB": 4.05}}, "top_of_the_host's_phonon_bands_in_r²SCAN": "784 cm⁻¹, from the force constants of a perfect cell of 144 sites. Those lack the long-range field of the longest longitudinal optical waves, which may lie higher, or in a gap. Without that field a gap among the optical bands can also close, and a mode in it then isn't listed.", "local_modes": [{"r²SCAN_wavenumber_cm⁻¹": 1532, "degeneracy": 1, "lies": "95% above the host's phonon bands", "shares_of_its_kinetic_energy": {"H#1": 0.98}, "moves_for_a_longest_of_1": {"H#1": "0.21 -0.39 0.90"}, "changes_of_bonds_with_those_moves": {"H#1–Zr#2": -0.94, "H#1–Hf#3": 0.4, "H#1–O#4": -0.57, "H#1–O#5": 0.98, "H#1–O#6": -0.67, "H#1–O#7": -0.26, "H#1–O#8": -0.34, "H#1–Hf#9": -0.23}, "isotopes_in_r²SCAN": [{"change": "D in place of H at H#1", "wavenumber_cm⁻¹": 1095, "shift_cm⁻¹": -437.3, "ratio_of_H's_to_D's": 1.399}], "by_method_cm⁻¹": {"r²SCAN": 1532, "HSE06": 1532, "PBEsol": 1474, "RPBE": 1518}, "methods'_range_as_%_of_their_mean": 3.9}, {"r²SCAN_wavenumber_cm⁻¹": 1378, "degeneracy": 1, "lies": "76% above the host's phonon bands", "shares_of_its_kinetic_energy": {"H#1": 0.97}, "moves_for_a_longest_of_1": {"H#1": "0.93 0.35 -0.07"}, "changes_of_bonds_with_those_moves": {"H#1–Hf#3": 0.9, "H#1–O#4": 0.76, "H#1–O#6": -0.56, "H#1–O#7": 0.59, "H#1–O#8": -0.64, "H#1–Hf#9": 0.13}, "isotopes_in_r²SCAN": [{"change": "D in place of H at H#1", "wavenumber_cm⁻¹": 991, "shift_cm⁻¹": -386.9, "ratio_of_H's_to_D's": 1.391}], "by_method_cm⁻¹": {"r²SCAN": 1378, "HSE06": 1381, "PBEsol": 1324, "RPBE": 1345}, "methods'_range_as_%_of_their_mean": 4.2}, {"r²SCAN_wavenumber_cm⁻¹": 1118, "degeneracy": 1, "lies": "43% above the host's phonon bands", "shares_of_its_kinetic_energy": {"H#1": 0.91, "O#4": 0.04, "O#7": 0.02}, "moves_for_a_longest_of_1": {"H#1": "-0.29 0.85 0.44"}, "changes_of_bonds_with_those_moves": {"H#1–Zr#2": -0.35, "H#1–Hf#3": -0.17, "H#1–O#4": 0.42, "H#1–O#5": -0.29, "H#1–O#6": 0.54, "H#1–O#7": -0.82, "H#1–O#8": -0.72, "H#1–Hf#9": 0.96}, "isotopes_in_r²SCAN": [{"change": "D in place of H at H#1", "wavenumber_cm⁻¹": 841, "shift_cm⁻¹": -277.6, "ratio_of_H's_to_D's": 1.33}], "by_method_cm⁻¹": {"r²SCAN": 1118, "HSE06": 1123, "PBEsol": 1053, "RPBE": 1075}, "methods'_range_as_%_of_their_mean": 6.4}], "light_atoms_in_r²SCAN": [{"atom": "H#1", "neighbours_Å": {"Zr#2": 1.956, "Hf#3": 1.975, "O#4": 2.128, "O#5": 2.13, "O#6": 2.3, "O#7": 2.304, "O#8": 2.354, "Hf#9": 2.511}, "principal_axes": [{"axis": "-0.21 0.39 -0.90", "force_constant_eV/Å²": 8.55, "own_wavenumber_cm⁻¹": 1519, "quartiles_cm⁻¹": [1530, 1530, 1530]}, {"axis": "0.94 0.34 -0.07", "force_constant_eV/Å²": 6.87, "own_wavenumber_cm⁻¹": 1361, "quartiles_cm⁻¹": [1380, 1380, 1380]}, {"axis": "0.28 -0.86 -0.43", "force_constant_eV/Å²": 4.31, "own_wavenumber_cm⁻¹": 1079, "quartiles_cm⁻¹": [1120, 1120, 1120]}], "harmonic_zero_point_energy_saved_by_D_meV": 71}], "bonds_by_method_Å": {"H#1–Zr#2": {"r²SCAN": 1.956, "HSE06": 1.958, "PBEsol": 1.973, "RPBE": 1.959}}, "host_crystal": {"primitive_cell_Å": ["0.0000 5.0511 0.0000", "-0.0077 0.0000 5.0781", "5.2654 0.0000 -0.0080"], "supercell_matrices": {"96 sites": [[0, 0, 2], [1, 2, 0], [-2, 0, 1]]}}, "run_times": ["r²SCAN relaxation, force constants and local modes, in VASP, in the small cell (97 atoms): 3,132 s on 16 vCPUs (AMD EPYC).", "HSE06 relaxation and displacements, in VASP, in the small cell (97 atoms): 9,279 s on 32 vCPUs (Intel Xeon).", "PBEsol relaxation and displacements, in VASP, in the small cell (97 atoms): 1,249 s on 16 vCPUs (Intel Xeon).", "RPBE relaxation and displacements, in VASP, in the small cell (97 atoms): 1,352 s on 16 vCPUs (Intel Xeon).", "r²SCAN single point at another spin, in VASP, in the small cell (97 atoms): 359 s on 16 vCPUs (Intel Xeon)."]}